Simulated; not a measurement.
{"material": "Fm-3m Ag(100) on F-43m ZnTe(100)", "family": "metals on semiconductors and insulators", "design": {"substrate": "ZnTe", "film": "Ag", "fit": 1}, "method": "One abrupt interface between two stoichiometric slabs in vacuum, at 0 K, with the film strained to the substrate. Indices are on the axes of each space group's standard setting. Each crystal was relaxed beforehand in r²SCAN+rVV10 in VASP. The learned potential PET-MAD ranked its faces and endings, and with D3 chose the arrangement, and but for magnetic metals and some other magnets set the film's thinning and inner displacements and each slab's far face, which DFT holds as they are. r²SCAN+rVV10 in our DFT code (PAW, 480 eV, dipole correction) relaxed up to 6 Å on each side of the interface, and the same atoms of each slab alone, for up to three pairs of endings. The values are those of the pair with the highest work of separation less the cost of its two cuts, which is the potential's less what the bare slabs gain in DFT. Band edges are those of the unstrained bulk crystals in HSE06, plus any spin–orbit shift from r²SCAN in VASP, lined up by the atoms' potentials in each slab's middle, and followed to the interface along any field there.", "check_against_measurements": {"summary": "The barriers were compared with published measurements on 249 pairs, whatever face was measured and with a pair's two barriers related by its measured gap, and were 0.45 eV off for electrons and 0.53 for holes (root mean square), with the largest misses on wide gaps. Their differences between two substrates under one metal beat predicting none, though for electrons only narrowly without the gaps of over 5 eV, but those between two metals on one substrate didn't: they were 0.44 eV off against 0.38, though 70% of those measured at 0.2 eV or more had the right sign. The works were compared with those of 62 pairs, mostly from liquid drops on ceramics or glass and then raised by 28% (the median by which the solid metals' calculated surface energies exceed their liquids' measured surface tensions), and were 0.76 J/m² too high on average, most of all on nitrides, SiC and diamond, and their differences were worse than predicting none (1.04 against 0.54 J/m²). The dipole is unchecked. Where two metals' barriers were calculated to differ by 0.65 eV or more, the measured difference was typically a third of that, so a ranking of metals is the calculation's, and may not hold in real contacts. The 25 electron barriers that were calculated at 0.6 eV or less, with 1.5 eV or more for holes, were 0.5 eV too low on average. About a fifth of the library was added after this comparison: most of its magnets, ordered alloys and semimetals, every crystal of over 24 atoms, and those with Pr, Nd or a noble gas. Eleven electron barriers with those metals, seven of them Cr's, were then 0.77 eV off, or 0.43 without Cr on BN, which was 2.2 eV too low. Three more were stopped unfinished.", "properties": {"electron barrier": {"bar": "missed, with an error in a change of substrate of 0.63 eV, against a bar of 0.40 and 1.31 for predicting no change", "least_change_taken_as_resolved": "0.65 eV"}, "hole barrier": {"bar": "missed, with an error in a change of substrate of 0.80 eV, against a bar of 0.40 and 1.71 for predicting no change", "least_change_taken_as_resolved": "0.8 eV"}}, "failed": {"a barrier's change between two metals on one substrate": "an error of 0.44 eV, against a bar of 0.40 and 0.38 for predicting no change", "work of separation": "an error in a change of 1.04 J/m², against a bar of 0.45 and 0.54 for predicting no change"}}, "known_limit": "Against measurements of liquid metals on crystals with a gap, this method's works of separation did worse than predicting no change. They are those of ideal, clean faces, and can be many times the measured ones, above all on diamond, SiC and nitrides. Our DFT code often warns that a k-mesh, which is shifted off Γ, lacks the crystal's symmetry. For 107 bulk crystals with that warning, the HSE06 gaps were within 0.1 eV of VASP's. Its effect on the slabs is untested.", "warnings": ["Nothing tests how far the two crystals would react in time, or whether this interface could be grown. Other faces, endings or oxygen contents can give very different values."], "caution": "Some of these results are doubtful; see the notes after them.", "substrate": {"formula": "ZnTe", "space_group": "F-43m", "lattice_lengths_A": [6.085, 6.085, 6.085], "face": "(100)", "cells_in_the_ending": 2, "outer_planes_before_relaxing": "Zn, Te₂ at 1.5 Å", "on_the_relaxed_bare_face": "each element's outermost atom lies at a depth of 0.0 Å for Zn and 0.1 Å for Te", "hse06_gap_eV": 2.03, "r2scan_rvv10_gap_without_spin_orbit_coupling_eV": 1.83, "spin_orbit_coupling_included": true, "bare_ionisation_energy_eV": 5.16, "bare_electron_affinity_eV": 3.13}, "film": {"formula": "Ag", "space_group": "Fm-3m", "lattice_lengths_A": [4.083, 4.083, 4.083], "face": "(100)", "cells_in_the_ending": 1, "outer_planes_before_relaxing": "Ag, Ag at 2.0 Å", "note": "The lattice lengths are the unstrained crystal's, and the bare levels the strained film's.", "bare_work_function_eV": 4.33}, "fit": "9 cells of Ag(100) on 4 of ZnTe(100), with [01-1] along [01-1], in 74.1 Å² and 102 atoms; the film is strained by −0.6% and −0.6% in the plane and +0.8% along its normal", "values": {"electron_barrier_eV": 1.28, "hole_barrier_eV": 0.76, "work_of_separation_J_per_m2": 0.91, "shortest_distance_across_A": 2.6, "interface_dipole_eV": -0.08}, "standard_errors": {}, "definitions": {"electron_barrier_eV": "The substrate's conduction edge less the Fermi level.", "hole_barrier_eV": "The Fermi level less the substrate's valence edge.", "work_of_separation_J_per_m2": "The energy to part the interface into two relaxed slabs, with the film still strained.", "shortest_distance_across_A": "The shortest distance between an atom of the substrate and one of the film.", "interface_dipole_eV": "How far joining raises the film's levels against the substrate's, from where a common vacuum level puts them."}, "search": ["the learned potential PET-MAD, with D3's dispersion, relaxed 32 placings of 2 pairs of endings, and has a work of separation of 0.98 J/m² for this one", "ZnTe(100) is made neutral by a partly filled outer plane, and ends, before relaxing and in 2 cells of its face, in Zn, Te₂ at 1.5 Å"], "other_endings": ["in the same DFT with ZnTe ending in Te, Zn₂ at 1.5 Å, which ranks 0.65 J/m² behind: electron barrier 0.74 eV, hole barrier 1.30 eV, dipole −0.55 eV and work of separation 0.49 J/m², with a bare ionisation energy of 6.17 eV for ZnTe and Ag–Te nearest across (its joined cell's furthest atom, of Zn, moved 1.02 Å)"], "bonding": "shortest distance across 2.60 Å (Ag–Zn, the film's atom first); contacts within 1.17 times their covalent radii and 0.7 Å of both atoms' shortest: Ag–Zn 10.8 per nm² at 2.60–2.89 Å, Ag–Te 8.1 per nm² at 2.92–3.10 Å", "structure": {"cell_A": [[0.0, 8.606, 0.0], [-8.606, 0.0, 0.0], [0.0, 0.0, 43.2]], "symbols": "Zn Te Te Zn Zn Te Te Zn Zn Te Te Zn Zn Te Te Zn Zn Te Te Zn Zn Te Te Zn Zn Te Te Zn Zn Te Te Zn Zn Te Te Zn Zn Te Te Zn Zn Te Te Zn Zn Te Te Zn Ag Ag Ag Ag Ag Ag Ag Ag Ag Ag Ag Ag Ag Ag Ag Ag Ag Ag Ag Ag Ag Ag Ag Ag Ag Ag Ag Ag Ag Ag Ag Ag Ag Ag Ag Ag Ag Ag Ag Ag Ag Ag Ag Ag Ag Ag Ag Ag Ag Ag Ag Ag Ag Ag", "substrate_atoms": 48, "positions_from_the_learned_potential_A": [[-4.31, 4.31, 7.45], [-8.6, 6.18, 7.5], [-8.6, 2.44, 7.5], [-2.15, 6.45, 9.09], [-2.15, 2.15, 9.09], [-2.16, 4.3, 10.63], [-6.44, 4.3, 10.63], [-4.3, 4.3, 12.15], [0.0, 4.3, 12.15], [0.0, 6.45, 13.67], [0.0, 2.15, 13.67], [-2.15, 6.45, 15.19], [-2.15, 2.15, 15.19], [-2.15, 4.3, 16.72], [-6.45, 4.3, 16.72], [-4.3, 4.3, 18.24], [0.0, 4.3, 18.24], [-0.04, 6.43, 19.78], [-0.04, 2.16, 19.75], [-2.15, 6.45, 21.35], [-2.15, 2.14, 21.32], [-2.09, 4.28, 22.92], [-5.97, 4.27, 22.69], [-8.23, 4.82, 23.77], [-0.0, 0.01, 7.45], [-4.3, 1.87, 7.5], [-4.3, 6.74, 7.5], [-6.45, 2.15, 9.09], [-6.45, 6.46, 9.09], [-6.47, 0.0, 10.63], [-2.14, 0.0, 10.63], [0.0, 0.0, 12.15], [-4.3, 0.0, 12.15], [-4.3, 2.15, 13.67], [-4.3, 6.45, 13.67], [-6.45, 2.15, 15.19], [-6.45, 6.45, 15.19], [-6.45, 0.0, 16.72], [-2.15, 0.0, 16.72], [0.0, 0.0, 18.24], [-4.3, 0.0, 18.24], [-4.27, 2.14, 19.75], [-4.28, 6.47, 19.77], [-6.45, 2.15, 21.19], [-6.46, 6.45, 21.23], [-6.93, 0.03, 22.7], [-2.23, 0.01, 22.91], [-4.69, 7.98, 23.77], [-7.88, 7.82, 35.75], [-0.71, 6.38, 33.72], [-7.88, 7.82, 31.66], [-0.7, 6.37, 29.6], [-7.86, 7.82, 27.53], [-0.71, 6.38, 25.55], [-7.88, 2.08, 35.75], [-0.71, 0.64, 33.72], [-7.88, 2.08, 31.66], [-0.69, 0.64, 29.62], [-7.88, 2.04, 27.5], [-0.64, 0.6, 25.38], [-7.88, 4.95, 35.75], [-0.71, 3.51, 33.72], [-7.88, 4.95, 31.66], [-0.7, 3.51, 29.6], [-7.89, 4.93, 27.53], [-0.82, 3.42, 25.59], [-5.01, 7.82, 35.75], [-6.45, 6.38, 33.72], [-5.01, 7.82, 31.66], [-6.45, 6.38, 29.58], [-5.0, 7.84, 27.53], [-6.45, 6.39, 25.41], [-5.01, 2.08, 35.75], [-6.45, 0.64, 33.72], [-5.01, 2.08, 31.66], [-6.43, 0.66, 29.59], [-5.0, 2.12, 27.5], [-6.38, 0.68, 25.47], [-5.01, 4.95, 35.75], [-6.45, 3.51, 33.72], [-5.01, 4.95, 31.66], [-6.45, 3.51, 29.59], [-5.04, 4.95, 27.53], [-6.51, 3.5, 25.46], [-2.14, 7.82, 35.75], [-3.58, 6.38, 33.72], [-2.14, 7.82, 31.66], [-3.59, 6.39, 29.6], [-2.1, 7.82, 27.57], [-3.59, 6.39, 25.53], [-2.14, 2.08, 35.75], [-3.58, 0.64, 33.72], [-2.14, 2.08, 31.66], [-3.58, 0.65, 29.6], [-2.14, 2.08, 27.61], [-3.46, 0.75, 25.59], [-2.14, 4.95, 35.75], [-3.58, 3.51, 33.72], [-2.14, 4.95, 31.66], [-3.6, 3.52, 29.62], [-2.19, 4.95, 27.57], [-3.65, 3.56, 25.39]], "relaxed_positions_A": [[-4.31, 4.31, 7.45], [-8.6, 6.18, 7.5], [-8.6, 2.44, 7.5], [-2.15, 6.45, 9.09], [-2.15, 2.15, 9.09], [-2.16, 4.3, 10.63], [-6.44, 4.3, 10.63], [-4.3, 4.3, 12.15], [0.0, 4.3, 12.15], [0.0, 6.45, 13.67], [0.0, 2.15, 13.67], [-2.15, 6.45, 15.19], [-2.15, 2.15, 15.19], [-2.15, 4.3, 16.72], [-6.45, 4.3, 16.72], [-4.3, 4.3, 18.24], [0.0, 4.3, 18.24], [-0.03, 6.44, 19.76], [-0.03, 2.16, 19.74], [-2.15, 6.45, 21.36], [-2.15, 2.14, 21.32], [-2.09, 4.27, 22.91], [-6.0, 4.27, 22.69], [-8.25, 4.85, 23.77], [-0.0, 0.01, 7.45], [-4.3, 1.87, 7.5], [-4.3, 6.74, 7.5], [-6.45, 2.15, 9.09], [-6.45, 6.46, 9.09], [-6.47, 0.0, 10.63], [-2.14, 0.0, 10.63], [0.0, 0.0, 12.15], [-4.3, 0.0, 12.15], [-4.3, 2.15, 13.67], [-4.3, 6.45, 13.67], [-6.45, 2.15, 15.19], [-6.45, 6.45, 15.19], [-6.45, 0.0, 16.72], [-2.15, 0.0, 16.72], [0.0, 0.0, 18.24], [-4.3, 0.0, 18.24], [-4.27, 2.14, 19.74], [-4.27, 6.46, 19.76], [-6.45, 2.15, 21.19], [-6.46, 6.45, 21.22], [-6.9, 0.03, 22.69], [-2.22, 0.02, 22.91], [-4.66, 7.95, 23.77], [-7.88, 7.82, 35.79], [-0.71, 6.39, 33.76], [-7.88, 7.82, 31.69], [-0.7, 6.38, 29.62], [-7.86, 7.83, 27.54], [-0.71, 6.39, 25.58], [-7.88, 2.08, 35.79], [-0.71, 0.65, 33.76], [-7.88, 2.08, 31.69], [-0.69, 0.65, 29.64], [-7.88, 2.05, 27.52], [-0.64, 0.61, 25.43], [-7.88, 4.95, 35.79], [-0.71, 3.52, 33.76], [-7.88, 4.95, 31.69], [-0.7, 3.52, 29.61], [-7.89, 4.94, 27.54], [-0.81, 3.43, 25.61], [-5.01, 7.82, 35.79], [-6.45, 6.39, 33.76], [-5.01, 7.82, 31.69], [-6.45, 6.39, 29.6], [-5.0, 7.83, 27.54], [-6.45, 6.39, 25.42], [-5.01, 2.08, 35.79], [-6.45, 0.65, 33.76], [-5.01, 2.08, 31.69], [-6.43, 0.66, 29.61], [-5.01, 2.12, 27.52], [-6.39, 0.67, 25.49], [-5.01, 4.95, 35.79], [-6.45, 3.52, 33.76], [-5.01, 4.95, 31.69], [-6.46, 3.51, 29.61], [-5.04, 4.95, 27.54], [-6.5, 3.51, 25.49], [-2.15, 7.82, 35.79], [-3.58, 6.39, 33.76], [-2.14, 7.82, 31.69], [-3.59, 6.4, 29.62], [-2.1, 7.82, 27.58], [-3.59, 6.39, 25.56], [-2.15, 2.08, 35.79], [-3.58, 0.65, 33.76], [-2.14, 2.08, 31.69], [-3.58, 0.65, 29.61], [-2.14, 2.08, 27.61], [-3.47, 0.74, 25.6], [-2.15, 4.95, 35.79], [-3.58, 3.52, 33.76], [-2.14, 4.95, 31.69], [-3.6, 3.52, 29.64], [-2.19, 4.95, 27.58], [-3.65, 3.56, 25.43]], "largest_force_eV_per_A": 0.023}, "notes_on_the_results": {"warnings": ["ZnTe's bare levels, and so the dipole, are those of its partly filled plane, and may be far from a real surface's. So may the line-up, where the crystals hardly bond.", "Alone, the slab of ZnTe has rearranged, moving an atom of Zn by 1.4 Å. Its bare levels are that slab's, and the work is measured against it."]}, "run_times": ["structure search with the learned potential PET-MAD and D3 (102 atoms): 152 s on 16 vCPUs (AMD EPYC).", "r²SCAN+rVV10 potentials and edges of a bulk crystal in our DFT code (2 atoms): 4 s on 16 vCPUs (AMD EPYC).", "HSE06 band edges of a bulk crystal in our DFT code (2 atoms): 26 s on 16 vCPUs (Intel Xeon).", "r²SCAN+rVV10 relaxation of a slab in our DFT code, 5 runs (48 to 102 atoms): 38 to 239 s each on 16 vCPUs (AMD EPYC, Intel Xeon).", "r²SCAN+rVV10 single point of a slab in our DFT code, 5 runs (48 to 102 atoms): 29 to 363 s each on 16 vCPUs (AMD EPYC, Intel Xeon)."]}